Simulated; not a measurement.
{"material": "P-31m CaSb₂O₆(10-11) on P6₃/mmc InSe(0001)", "family": "junctions of semiconductors and insulators", "design": {"substrate": "InSe", "film": "CaSb2O6", "fit": 1}, "method": "One abrupt interface between two stoichiometric slabs in vacuum, at 0 K, with the film strained to the substrate. Indices are on the axes of each space group's standard setting. Each crystal was relaxed beforehand in r²SCAN+rVV10 in VASP. The learned potential PET-MAD ranked its faces and endings, and with D3 chose the arrangement, and but for magnetic metals and some other magnets set the film's thinning and inner displacements and each slab's far face, which DFT holds as they are. r²SCAN+rVV10 in our DFT code (PAW, 480 eV, dipole correction) relaxed up to 6 Å on each side of the interface, and the same atoms of each slab alone, for up to three pairs of endings. The values are those of the pair with the highest work of separation less the cost of its two cuts, which is the potential's less what the bare slabs gain in DFT. Band edges are those of the unstrained bulk crystals in HSE06, plus any spin–orbit shift from r²SCAN in VASP, lined up by the atoms' potentials in each slab's middle, and followed to the interface along any field there.", "check_against_measurements": {"summary": "The valence offsets were compared with published measurements on 103 pairs, whatever face was measured, and the conduction offsets on 40, many of them derived from measured gaps. They were 0.91 and 0.93 eV off (root mean square). Half of the valence offsets were within 0.38 eV, but 19 missed by over 1 eV, and the worst by 3.9 eV. Sorted afterwards, those with a face that is said to be made neutral by a partly filled plane, or with a warning of a field, did no better than predicting no change, and those with a gap of over 6 eV were about 1.2 eV off. The work and the dipole are unchecked. About a fifth of the library was added after this comparison: most of its magnets, ordered alloys and semimetals, every crystal of over 24 atoms, and those with Pr, Nd or a noble gas.", "properties": {"valence offset": {"bar": "missed, with a mean error in a change of 0.92 eV, against a bar of 0.35 and 1.76 for predicting no change", "least_change_taken_as_resolved": "0.95 eV"}, "conduction offset": {"bar": "missed, with a mean error in a change of 0.70 eV, against a bar of 0.35 and 1.42 for predicting no change", "least_change_taken_as_resolved": "0.95 eV"}}}, "warnings": ["Nothing tests how far the two crystals would react in time, or whether this interface could be grown. Other faces, endings or oxygen contents can give very different values."], "substrate": {"formula": "InSe", "space_group": "P6_3/mmc", "lattice_lengths_A": [4.026, 4.026, 16.911], "face": "(0001)", "cells_in_the_ending": 1, "outer_planes_before_relaxing": "Se, In at 1.3 Å", "on_the_relaxed_bare_face": "each element's outermost atom lies at a depth of 0.0 Å for Se and 1.3 Å for In", "hse06_gap_eV": 1.12, "r2scan_rvv10_gap_without_spin_orbit_coupling_eV": 0.81, "spin_orbit_coupling_included": true, "bare_ionisation_energy_eV": 5.69, "bare_electron_affinity_eV": 4.57}, "film": {"formula": "CaSb2O6", "space_group": "P-31m", "lattice_lengths_A": [5.253, 5.253, 4.989], "face": "(10-11)", "cells_in_the_ending": 1, "outer_planes_before_relaxing": "O₂, SbO at 0.8 Å, CaO at 1.3 Å, Sb at 1.7 Å", "on_the_relaxed_bare_face": "each element's outermost atom lies at a depth of 0.0 Å for O, 0.7 Å for Sb and 1.1 Å for Ca", "note": "The lattice lengths are the unstrained crystal's, and the bare levels the strained film's.", "hse06_gap_eV": 4.8, "r2scan_rvv10_gap_without_spin_orbit_coupling_eV": 3.64, "spin_orbit_coupling_included": true, "bare_ionisation_energy_eV": 8.89, "bare_electron_affinity_eV": 4.08}, "fit": "2 cells of CaSb₂O₆(10-11) on 5 of InSe(0001), with [11-2-3] along [1-100], in 70.2 Å² and 168 atoms; the film is strained by +2.9% and −3.9% in the plane and +0.4% along its normal", "values": {"valence_offset_eV": -2.8, "conduction_offset_eV": 0.89, "work_of_separation_J_per_m2": 0.3, "shortest_distance_across_A": 2.83, "interface_dipole_eV": 0.4, "alignment": "straddling (type I), with the lower conduction edge in InSe and the higher valence edge in InSe"}, "standard_errors": {}, "definitions": {"valence_offset_eV": "The film's valence edge less the substrate's.", "conduction_offset_eV": "The film's conduction edge less the substrate's.", "work_of_separation_J_per_m2": "The energy to part the interface into two relaxed slabs, with the film still strained.", "shortest_distance_across_A": "The shortest distance between an atom of the substrate and one of the film.", "interface_dipole_eV": "How far joining raises the film's levels against the substrate's, from where a common vacuum level puts them."}, "search": ["the learned potential PET-MAD, with D3's dispersion, relaxed 32 placings, and has a work of separation of 0.30 J/m² for this one", "InSe ends, before relaxing and in one cell of its face, in Se, In at 1.3 Å", "CaSb₂O₆ ends, before relaxing and in one cell of its face, in O₂, SbO at 0.8 Å, CaO at 1.3 Å, Sb at 1.7 Å"], "other_endings": [], "bonding": "shortest distance across 2.83 Å (O–Se, the film's atom first); contacts within 1.17 times their covalent radii and 0.7 Å of both atoms' shortest: none", "structure": {"cell_A": [[0.0, 6.973, 0.0], [-10.064, -3.486, 0.0], [0.0, 0.0, 57.6]], "symbols": "Se In In Se Se In In Se Se In In Se Se In In Se Se In In Se Se In In Se Se In In Se Se In In Se Se In In Se Se In In Se Se In In Se Se In In Se Se In In Se Se In In Se Se In In Se O O Sb O Ca O Sb O O O O Sb O Ca O Sb O O O O Sb O Ca O Sb O O O O Sb O Ca O Sb O O O O Sb O Ca O Sb O O O O Sb O Ca O Sb O O O O Sb O Ca O Sb O O O O Sb O Ca O Sb O O O O Sb O Ca O Sb O O O O Sb O Ca O Sb O O O O Sb O Ca O Sb O O O O Sb O Ca O Sb O O", "substrate_atoms": 60, "positions_from_the_learned_potential_A": [[-8.04, 2.33, 6.87], [-6.03, 1.17, 8.14], [-6.04, 1.16, 10.93], [-8.05, 2.32, 12.2], [-6.04, 1.16, 15.33], [-8.05, 2.32, 16.6], [-8.05, 2.32, 19.39], [-6.04, 1.16, 20.66], [-8.05, 2.32, 23.79], [-6.04, 1.16, 25.05], [-6.03, 1.16, 27.84], [-8.03, 2.32, 29.13], [-4.02, 2.33, 6.87], [-2.01, 1.17, 8.14], [-2.01, 1.16, 10.93], [-4.03, 2.32, 12.2], [-2.01, 1.16, 15.33], [-4.03, 2.32, 16.6], [-4.03, 2.32, 19.39], [-2.01, 1.16, 20.66], [-4.03, 2.32, 23.79], [-2.01, 1.15, 25.03], [-1.95, 1.12, 27.79], [-3.95, 2.32, 28.96], [-6.03, -1.16, 6.87], [-4.02, 4.66, 8.14], [-4.03, 4.65, 10.93], [-6.04, -1.16, 12.2], [-4.03, 4.65, 15.33], [-6.04, -1.16, 16.6], [-6.04, -1.16, 19.39], [-4.03, 4.65, 20.66], [-6.04, -1.16, 23.79], [-4.03, 4.66, 25.05], [-4.03, 4.68, 27.84], [-6.08, -1.16, 29.09], [-10.06, -1.16, 6.87], [-8.05, -2.32, 8.14], [-8.05, -2.32, 10.93], [0.0, 2.32, 12.2], [-8.05, -2.32, 15.33], [0.0, 2.32, 16.6], [0.0, 2.32, 19.39], [-8.05, -2.32, 20.66], [0.0, 2.32, 23.79], [-8.05, -2.33, 25.05], [-8.09, -2.31, 27.85], [-0.02, 2.27, 29.15], [-2.01, 5.82, 6.87], [-10.06, 1.17, 8.14], [0.0, 4.65, 10.93], [-2.01, 5.81, 12.2], [0.0, 4.65, 15.33], [-2.01, 5.81, 16.6], [-2.01, 5.81, 19.39], [0.0, 4.65, 20.66], [-2.01, 5.81, 23.79], [-10.06, 1.17, 25.1], [-0.02, 4.6, 27.94], [-2.03, 5.82, 29.14], [-6.47, 0.76, 50.73], [-1.38, -0.38, 50.61], [-7.52, -0.76, 50.01], [-9.1, 0.53, 50.0], [-9.3, 2.82, 49.63], [-4.0, -0.16, 49.37], [-5.48, 1.18, 49.09], [-6.78, 2.65, 48.66], [-6.72, -0.22, 48.31], [-9.96, 2.71, 47.41], [-4.87, 1.62, 47.24], [-6.21, 3.04, 46.8], [-7.74, -2.66, 46.53], [-7.67, -0.4, 46.19], [-7.55, 1.86, 45.92], [-9.08, 3.12, 45.68], [-5.39, -0.68, 45.28], [-5.33, 3.46, 45.06], [-3.56, 1.14, 44.04], [-8.53, 3.53, 43.82], [-4.84, -0.26, 43.42], [-6.37, 0.99, 43.16], [-6.27, 3.25, 42.86], [-1.15, 0.28, 42.56], [-7.71, -0.21, 42.3], [-9.05, 1.22, 41.91], [-3.96, 0.13, 41.68], [-7.22, 3.04, 40.66], [-7.15, 0.2, 40.44], [-8.5, 1.64, 40.05], [-10.03, 2.89, 39.78], [-4.9, -0.08, 39.49], [-4.8, 2.18, 39.19], [-6.33, 3.43, 38.93], [-7.68, -2.11, 38.53], [-7.61, 2.03, 38.31], [-5.84, -0.29, 37.29], [-5.78, 3.84, 37.07], [-7.12, -1.7, 36.67], [-3.61, 1.32, 36.41], [-8.56, 1.82, 36.15], [-8.46, -2.9, 35.82], [-4.96, 0.13, 35.56], [-6.32, 1.57, 35.14], [-1.21, 0.46, 34.93], [-9.44, 1.67, 33.97], [-4.46, 0.5, 33.68], [-5.72, 2.01, 33.3], [-7.18, 3.36, 32.92], [-1.85, 0.3, 32.7], [-7.1, 0.9, 32.35], [-8.66, 2.2, 32.23], [-9.83, 3.55, 31.68], [-4.71, 2.39, 31.67], [-1.44, 2.5, 50.73], [-6.41, -2.13, 50.61], [-2.49, 0.98, 50.01], [-4.07, 2.27, 50.0], [-4.27, 4.56, 49.63], [-9.03, -1.9, 49.37], [-0.45, 2.93, 49.09], [-1.75, 4.39, 48.66], [-1.68, 1.52, 48.31], [-4.93, 4.45, 47.41], [-9.9, -0.12, 47.24], [-1.18, 4.79, 46.8], [-2.71, -0.91, 46.53], [-2.64, 1.34, 46.19], [-2.52, 3.6, 45.92], [-4.05, 4.86, 45.68], [-0.36, 1.07, 45.28], [-0.3, 5.2, 45.06], [-8.59, -0.6, 44.04], [-3.5, 5.28, 43.82], [-9.87, -2.0, 43.42], [-1.34, 2.74, 43.16], [-1.24, 4.99, 42.86], [-6.18, -1.47, 42.56], [-2.68, 1.53, 42.3], [-4.02, 2.96, 41.91], [-8.99, -1.61, 41.68], [-2.18, 4.78, 40.66], [-2.12, 1.95, 40.44], [-3.46, 3.38, 40.05], [-5.0, 4.63, 39.78], [-9.93, -1.82, 39.49], [-9.84, 0.43, 39.19], [-1.3, 5.17, 38.93], [-2.64, -0.37, 38.53], [-2.58, 3.77, 38.31], [-0.81, 1.45, 37.29], [-0.75, 5.59, 37.07], [-2.09, 0.05, 36.67], [-8.64, -0.43, 36.41], [-3.49, 3.58, 36.17], [-3.43, -1.14, 35.81], [-9.98, -1.62, 35.54], [-1.24, 3.3, 35.1], [-6.23, -1.28, 34.94], [-4.46, 3.41, 34.05], [-9.4, -1.24, 33.68], [-0.6, 3.72, 33.25], [-2.1, 5.03, 33.01], [-6.72, -1.37, 32.7], [-2.02, 2.61, 32.33], [-3.58, 3.87, 32.35], [-4.62, 5.27, 31.68], [-9.74, 0.67, 31.56]], "relaxed_positions_A": [[-8.04, 2.33, 6.87], [-6.03, 1.17, 8.14], [-6.04, 1.16, 10.93], [-8.05, 2.32, 12.2], [-6.04, 1.16, 15.33], [-8.05, 2.32, 16.6], [-8.05, 2.32, 19.39], [-6.04, 1.16, 20.66], [-8.05, 2.32, 23.79], [-6.04, 1.16, 25.05], [-6.02, 1.15, 27.84], [-8.01, 2.33, 29.13], [-4.02, 2.33, 6.87], [-2.01, 1.17, 8.14], [-2.01, 1.16, 10.93], [-4.03, 2.32, 12.2], [-2.01, 1.16, 15.33], [-4.03, 2.32, 16.6], [-4.03, 2.32, 19.39], [-2.01, 1.16, 20.66], [-4.03, 2.32, 23.79], [-2.0, 1.15, 25.02], [-1.93, 1.12, 27.78], [-3.94, 2.32, 28.95], [-6.03, -1.16, 6.87], [-4.02, 4.66, 8.14], [-4.03, 4.65, 10.93], [-6.04, -1.16, 12.2], [-4.03, 4.65, 15.33], [-6.04, -1.16, 16.6], [-6.04, -1.16, 19.39], [-4.03, 4.65, 20.66], [-6.04, -1.16, 23.79], [-4.03, 4.66, 25.05], [-4.02, 4.69, 27.83], [-6.07, -1.16, 29.1], [-10.06, -1.16, 6.87], [-8.05, -2.32, 8.14], [-8.05, -2.32, 10.93], [0.0, 2.32, 12.2], [-8.05, -2.32, 15.33], [0.0, 2.32, 16.6], [0.0, 2.32, 19.39], [-8.05, -2.32, 20.66], [0.0, 2.32, 23.79], [-8.05, -2.33, 25.05], [-8.08, -2.3, 27.83], [-0.01, 2.28, 29.15], [-2.01, 5.82, 6.87], [-10.06, 1.17, 8.14], [0.0, 4.65, 10.93], [-2.01, 5.81, 12.2], [0.0, 4.65, 15.33], [-2.01, 5.81, 16.6], [-2.01, 5.81, 19.39], [0.0, 4.65, 20.66], [-2.01, 5.81, 23.79], [-10.06, 1.17, 25.09], [-0.01, 4.61, 27.93], [-2.03, 5.82, 29.15], [-6.48, 0.76, 50.71], [-1.39, -0.38, 50.59], [-7.53, -0.75, 49.99], [-9.11, 0.54, 49.98], [-9.3, 2.83, 49.61], [-4.0, -0.15, 49.34], [-5.49, 1.19, 49.07], [-6.78, 2.66, 48.63], [-6.72, -0.21, 48.29], [-9.97, 2.71, 47.39], [-4.87, 1.63, 47.21], [-6.22, 3.05, 46.77], [-7.74, -2.65, 46.5], [-7.68, -0.39, 46.17], [-7.56, 1.86, 45.9], [-9.09, 3.13, 45.65], [-5.4, -0.67, 45.25], [-5.34, 3.47, 45.03], [-3.56, 1.15, 44.01], [-8.53, 3.54, 43.79], [-4.84, -0.26, 43.39], [-6.37, 1.0, 43.13], [-6.28, 3.26, 42.83], [-1.15, 0.28, 42.54], [-7.71, -0.21, 42.28], [-9.06, 1.23, 41.88], [-3.96, 0.13, 41.66], [-7.22, 3.04, 40.64], [-7.16, 0.21, 40.42], [-8.5, 1.64, 40.02], [-10.03, 2.9, 39.76], [-4.9, -0.08, 39.46], [-4.81, 2.18, 39.17], [-6.34, 3.44, 38.9], [-7.68, -2.1, 38.51], [-7.62, 2.03, 38.29], [-5.85, -0.29, 37.26], [-5.79, 3.85, 37.04], [-7.13, -1.69, 36.65], [-3.62, 1.32, 36.39], [-8.56, 1.82, 36.12], [-8.46, -2.89, 35.8], [-4.96, 0.14, 35.54], [-6.32, 1.57, 35.12], [-1.21, 0.46, 34.91], [-9.44, 1.66, 33.95], [-4.46, 0.51, 33.67], [-5.73, 2.01, 33.28], [-7.19, 3.36, 32.92], [-1.9, 0.3, 32.68], [-7.09, 0.91, 32.33], [-8.67, 2.21, 32.22], [-9.86, 3.54, 31.7], [-4.71, 2.41, 31.67], [-1.44, 2.51, 50.71], [-6.42, -2.12, 50.59], [-2.5, 0.99, 49.99], [-4.08, 2.28, 49.98], [-4.27, 4.57, 49.61], [-9.03, -1.9, 49.34], [-0.46, 2.93, 49.07], [-1.75, 4.4, 48.63], [-1.69, 1.53, 48.29], [-4.94, 4.45, 47.39], [-9.9, -0.12, 47.21], [-1.19, 4.79, 46.77], [-2.71, -0.91, 46.5], [-2.65, 1.35, 46.17], [-2.53, 3.6, 45.9], [-4.06, 4.87, 45.65], [-0.37, 1.07, 45.25], [-0.3, 5.21, 45.03], [-8.59, -0.6, 44.01], [-3.5, 5.28, 43.79], [-9.88, -2.0, 43.39], [-1.34, 2.74, 43.13], [-1.25, 5.0, 42.83], [-6.18, -1.46, 42.54], [-2.68, 1.54, 42.28], [-4.02, 2.97, 41.88], [-8.99, -1.61, 41.66], [-2.19, 4.79, 40.64], [-2.13, 1.95, 40.42], [-3.47, 3.38, 40.02], [-5.0, 4.64, 39.76], [-9.94, -1.82, 39.46], [-9.84, 0.44, 39.17], [-1.31, 5.18, 38.9], [-2.65, -0.36, 38.51], [-2.59, 3.78, 38.29], [-0.82, 1.46, 37.26], [-0.75, 5.59, 37.04], [-2.09, 0.06, 36.65], [-8.65, -0.43, 36.4], [-3.48, 3.58, 36.14], [-3.44, -1.13, 35.8], [-9.98, -1.62, 35.52], [-1.24, 3.3, 35.09], [-6.24, -1.27, 34.92], [-4.46, 3.41, 34.04], [-9.4, -1.23, 33.67], [-0.6, 3.73, 33.24], [-2.11, 5.03, 33.03], [-6.77, -1.37, 32.68], [-2.02, 2.62, 32.32], [-3.59, 3.88, 32.36], [-4.62, 5.28, 31.7], [-9.74, 0.67, 31.56]], "largest_force_eV_per_A": 0.07}, "run_times": ["structure search with the learned potential PET-MAD and D3 (168 atoms): 272 s on 16 vCPUs (AMD EPYC).", "r²SCAN+rVV10 potentials and edges of a bulk crystal in our DFT code, 2 runs (8 to 9 atoms): 4 to 8 s each on 16 vCPUs (AMD EPYC, Intel Xeon).", "HSE06 band edges of a bulk crystal in our DFT code, 2 runs (8 to 9 atoms): 10 to 14 s each on 16 vCPUs (AMD EPYC, Intel Xeon).", "r²SCAN+rVV10 relaxation of a slab in our DFT code, 3 runs (60 to 168 atoms): 69 to 486 s each on 16 vCPUs (AMD EPYC).", "r²SCAN+rVV10 single point of a slab in our DFT code, 3 runs (60 to 168 atoms): 43 to 250 s each on 16 vCPUs (AMD EPYC, Intel Xeon)."]}